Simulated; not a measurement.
{"material": "Im-3m W(100) on P6₃mc GaN(10-10)", "family": "metals on semiconductors and insulators", "design": {"substrate": "GaN", "film": "W", "fit": 1}, "method": "One abrupt interface between two stoichiometric slabs in vacuum, at 0 K, with the film strained to the substrate. Indices are on the axes of each space group's standard setting. Each crystal was relaxed beforehand in r²SCAN+rVV10 in VASP. The learned potential PET-MAD ranked its faces and endings, and with D3 chose the arrangement, and but for magnetic metals and some other magnets set the film's thinning and inner displacements and each slab's far face, which DFT holds as they are. r²SCAN+rVV10 in our DFT code (PAW, 480 eV, dipole correction) relaxed up to 6 Å on each side of the interface, and the same atoms of each slab alone, for up to three pairs of endings. The values are those of the pair with the highest work of separation less the cost of its two cuts, which is the potential's less what the bare slabs gain in DFT. Band edges are those of the unstrained bulk crystals in HSE06, plus any spin–orbit shift from r²SCAN in VASP, lined up by the atoms' potentials in each slab's middle, and followed to the interface along any field there.", "check_against_measurements": {"summary": "The barriers were compared with published measurements on 249 pairs, whatever face was measured and with a pair's two barriers related by its measured gap, and were 0.45 eV off for electrons and 0.53 for holes (root mean square), with the largest misses on wide gaps. Their differences between two substrates under one metal beat predicting none, though for electrons only narrowly without the gaps of over 5 eV, but those between two metals on one substrate didn't: they were 0.44 eV off against 0.38, though 70% of those measured at 0.2 eV or more had the right sign. The works were compared with those of 62 pairs, mostly from liquid drops on ceramics or glass and then raised by 28% (the median by which the solid metals' calculated surface energies exceed their liquids' measured surface tensions), and were 0.76 J/m² too high on average, most of all on nitrides, SiC and diamond, and their differences were worse than predicting none (1.04 against 0.54 J/m²). The dipole is unchecked. Where two metals' barriers were calculated to differ by 0.65 eV or more, the measured difference was typically a third of that, so a ranking of metals is the calculation's, and may not hold in real contacts. The 25 electron barriers that were calculated at 0.6 eV or less, with 1.5 eV or more for holes, were 0.5 eV too low on average. About a fifth of the library was added after this comparison: most of its magnets, ordered alloys and semimetals, every crystal of over 24 atoms, and those with Pr, Nd or a noble gas. Eleven electron barriers with those metals, seven of them Cr's, were then 0.77 eV off, or 0.43 without Cr on BN, which was 2.2 eV too low. Three more were stopped unfinished.", "properties": {"electron barrier": {"bar": "missed, with an error in a change of substrate of 0.63 eV, against a bar of 0.40 and 1.31 for predicting no change", "least_change_taken_as_resolved": "0.65 eV"}, "hole barrier": {"bar": "missed, with an error in a change of substrate of 0.80 eV, against a bar of 0.40 and 1.71 for predicting no change", "least_change_taken_as_resolved": "0.8 eV"}}, "failed": {"a barrier's change between two metals on one substrate": "an error of 0.44 eV, against a bar of 0.40 and 0.38 for predicting no change", "work of separation": "an error in a change of 1.04 J/m², against a bar of 0.45 and 0.54 for predicting no change"}}, "known_limit": "Against measurements of liquid metals on crystals with a gap, this method's works of separation did worse than predicting no change. They are those of ideal, clean faces, and can be many times the measured ones, above all on diamond, SiC and nitrides.", "warnings": ["Nothing tests how far the two crystals would react in time, or whether this interface could be grown. Other faces, endings or oxygen contents can give very different values."], "substrate": {"formula": "GaN", "space_group": "P6_3mc", "lattice_lengths_A": [3.182, 3.182, 5.183], "face": "(10-10)", "cells_in_the_ending": 1, "outer_planes_before_relaxing": "GaN, GaN at 0.9 Å, GaN at 2.8 Å", "on_the_relaxed_bare_face": "each element's outermost atom lies at a depth of 0.0 Å for N and 0.2 Å for Ga", "hse06_gap_eV": 3.2, "r2scan_rvv10_gap_without_spin_orbit_coupling_eV": 2.32, "spin_orbit_coupling_included": true, "bare_ionisation_energy_eV": 6.54, "bare_electron_affinity_eV": 3.34}, "film": {"formula": "W", "space_group": "Im-3m", "lattice_lengths_A": [3.159, 3.159, 3.159], "face": "(100)", "cells_in_the_ending": 1, "outer_planes_before_relaxing": "W, W at 1.6 Å", "note": "The lattice lengths are the unstrained crystal's, and the bare levels the strained film's.", "bare_work_function_eV": 4.22}, "fit": "5 cells of W(100) on 3 of GaN(10-10), with [001] along [1-210], in 49.5 Å² and 124 atoms; the film is strained by +0.7% and −1.6% in the plane and +0.4% along its normal", "values": {"electron_barrier_eV": 1.15, "hole_barrier_eV": 2.05, "work_of_separation_J_per_m2": 3.44, "shortest_distance_across_A": 2.02, "interface_dipole_eV": -0.26}, "standard_errors": {}, "definitions": {"electron_barrier_eV": "The substrate's conduction edge less the Fermi level.", "hole_barrier_eV": "The Fermi level less the substrate's valence edge.", "work_of_separation_J_per_m2": "The energy to part the interface into two relaxed slabs, with the film still strained.", "shortest_distance_across_A": "The shortest distance between an atom of the substrate and one of the film.", "interface_dipole_eV": "How far joining raises the film's levels against the substrate's, from where a common vacuum level puts them."}, "search": ["the learned potential PET-MAD, with D3's dispersion, relaxed 32 placings, and has a work of separation of 3.44 J/m² for this one", "GaN ends, before relaxing and in one cell of its face, in GaN, GaN at 0.9 Å, GaN at 2.8 Å"], "other_endings": [], "bonding": "shortest distance across 2.02 Å (W–N, the film's atom first); contacts within 1.17 times their covalent radii and 0.7 Å of both atoms' shortest: W–N 8.1 per nm² at 2.02–2.25 Å, W–Ga 8.1 per nm² at 2.48–2.66 Å", "structure": {"cell_A": [[3.182, 0.0, 0.0], [0.0, 15.548, 0.0], [0.0, 0.0, 44.8]], "symbols": "Ga N Ga N Ga N Ga N Ga N Ga N Ga N Ga N Ga N Ga N Ga N Ga N Ga N Ga N Ga N Ga N Ga N Ga N Ga N Ga N Ga N Ga N Ga N Ga N Ga N Ga N Ga N Ga N Ga N Ga N Ga N Ga N Ga N Ga N Ga N Ga N Ga N Ga N Ga N Ga N Ga N Ga N W W W W W W W W W W W W W W W W W W W W W W W W W W W W W W W W W W W W W W W W", "substrate_atoms": 84, "positions_from_the_learned_potential_A": [[3.18, 5.01, 7.41], [0.0, 3.22, 7.15], [1.59, 2.61, 7.95], [1.59, 0.66, 8.03], [1.59, 5.16, 9.93], [1.59, 3.22, 9.87], [0.0, 2.61, 10.78], [3.18, 0.65, 10.79], [3.18, 5.18, 12.63], [3.18, 3.23, 12.63], [1.59, 2.59, 13.55], [1.59, 0.64, 13.55], [1.59, 5.18, 15.38], [1.59, 3.23, 15.38], [0.0, 2.59, 16.3], [0.0, 0.64, 16.3], [3.18, 5.18, 18.14], [3.18, 3.23, 18.14], [1.59, 2.59, 19.06], [1.59, 0.64, 19.06], [1.59, 5.18, 20.94], [1.59, 3.24, 20.88], [0.0, 2.6, 21.78], [0.0, 0.64, 21.87], [3.18, 5.23, 23.85], [3.18, 3.28, 23.58], [1.59, 2.7, 24.52], [1.59, 0.67, 24.66], [3.18, 10.2, 7.41], [0.0, 8.41, 7.15], [1.59, 7.79, 7.95], [1.59, 5.84, 8.03], [1.59, 10.35, 9.93], [1.59, 8.41, 9.87], [0.0, 7.79, 10.78], [3.18, 5.83, 10.79], [3.18, 10.37, 12.63], [3.18, 8.41, 12.63], [1.59, 7.77, 13.55], [1.59, 5.82, 13.55], [1.59, 10.37, 15.38], [1.59, 8.41, 15.38], [0.0, 7.77, 16.3], [0.0, 5.82, 16.3], [3.18, 10.37, 18.14], [3.18, 8.41, 18.14], [1.59, 7.77, 19.06], [1.59, 5.82, 19.06], [1.59, 10.36, 20.87], [1.59, 8.41, 20.87], [3.18, 7.75, 21.74], [3.18, 5.82, 21.93], [3.18, 10.4, 23.57], [3.18, 8.45, 23.5], [1.59, 8.12, 24.52], [1.59, 5.65, 25.0], [3.18, 15.38, 7.41], [0.0, 13.59, 7.15], [1.59, 12.97, 7.95], [1.59, 11.02, 8.03], [1.59, 15.53, 9.93], [1.59, 13.59, 9.87], [0.0, 12.97, 10.78], [3.18, 11.01, 10.79], [3.18, 15.55, 12.63], [3.18, 13.6, 12.63], [1.59, 12.96, 13.55], [1.59, 11.0, 13.55], [1.59, 15.55, 15.38], [1.59, 13.6, 15.38], [0.0, 12.96, 16.3], [0.0, 11.0, 16.3], [3.18, 15.55, 18.14], [3.18, 13.6, 18.14], [1.59, 12.96, 19.06], [1.59, 11.0, 19.06], [1.59, 0.02, 20.91], [1.59, 13.62, 20.87], [0.0, 12.99, 21.75], [3.18, 11.03, 21.77], [0.0, 15.54, 23.72], [0.0, 13.58, 23.58], [1.59, 12.94, 24.53], [1.59, 10.89, 24.58], [0.0, 5.73, 37.65], [1.59, 4.17, 36.25], [3.18, 5.73, 34.6], [1.59, 4.17, 33.05], [3.18, 5.73, 31.45], [1.58, 4.16, 29.88], [3.18, 5.7, 28.32], [1.59, 7.12, 26.79], [0.0, 2.62, 37.65], [1.59, 1.06, 36.25], [3.18, 2.62, 34.6], [1.59, 1.06, 33.05], [3.18, 2.62, 31.45], [1.58, 1.09, 29.89], [3.18, 2.64, 28.24], [1.59, 4.27, 26.7], [0.0, 15.06, 37.65], [1.59, 13.5, 36.25], [3.18, 15.06, 34.6], [1.59, 13.5, 33.05], [3.18, 15.06, 31.44], [1.59, 13.5, 29.93], [3.18, 15.13, 28.29], [1.59, 1.12, 26.64], [0.0, 11.95, 37.65], [1.59, 10.39, 36.25], [3.18, 11.95, 34.6], [1.59, 10.39, 33.05], [3.18, 11.93, 31.43], [1.58, 10.36, 29.86], [3.18, 11.89, 28.23], [1.59, 13.55, 27.02], [0.0, 8.84, 37.65], [1.59, 7.28, 36.25], [3.18, 8.84, 34.6], [1.59, 7.28, 33.05], [3.18, 8.83, 31.43], [1.58, 7.28, 29.88], [3.18, 8.8, 28.21], [1.59, 10.36, 26.58]], "relaxed_positions_A": [[3.18, 5.01, 7.41], [0.0, 3.22, 7.15], [1.59, 2.61, 7.95], [1.59, 0.66, 8.03], [1.59, 5.16, 9.93], [1.59, 3.22, 9.87], [0.0, 2.61, 10.78], [3.18, 0.65, 10.79], [3.18, 5.18, 12.63], [3.18, 3.23, 12.63], [1.59, 2.59, 13.55], [1.59, 0.64, 13.55], [1.59, 5.18, 15.38], [1.59, 3.23, 15.38], [0.0, 2.59, 16.3], [0.0, 0.64, 16.3], [3.18, 5.18, 18.14], [3.18, 3.23, 18.14], [1.59, 2.59, 19.06], [1.59, 0.64, 19.06], [1.59, 5.19, 20.95], [1.59, 3.24, 20.88], [-0.0, 2.61, 21.79], [0.0, 0.65, 21.86], [3.18, 5.22, 23.86], [3.18, 3.27, 23.58], [1.59, 2.73, 24.54], [1.59, 0.65, 24.68], [3.18, 10.2, 7.41], [0.0, 8.41, 7.15], [1.59, 7.79, 7.95], [1.59, 5.84, 8.03], [1.59, 10.35, 9.93], [1.59, 8.41, 9.87], [0.0, 7.79, 10.78], [3.18, 5.83, 10.79], [3.18, 10.37, 12.63], [3.18, 8.41, 12.63], [1.59, 7.77, 13.55], [1.59, 5.82, 13.55], [1.59, 10.37, 15.38], [1.59, 8.41, 15.38], [0.0, 7.77, 16.3], [0.0, 5.82, 16.3], [3.18, 10.37, 18.14], [3.18, 8.41, 18.14], [1.59, 7.77, 19.06], [1.59, 5.82, 19.06], [1.59, 10.36, 20.88], [1.59, 8.42, 20.87], [3.18, 7.77, 21.77], [3.18, 5.83, 21.94], [3.18, 10.45, 23.61], [3.18, 8.51, 23.52], [1.59, 8.21, 24.56], [1.59, 5.59, 25.02], [3.18, 15.38, 7.41], [0.0, 13.59, 7.15], [1.59, 12.97, 7.95], [1.59, 11.02, 8.03], [1.59, 15.53, 9.93], [1.59, 13.59, 9.87], [0.0, 12.97, 10.78], [3.18, 11.01, 10.79], [3.18, 15.55, 12.63], [3.18, 13.6, 12.63], [1.59, 12.96, 13.55], [1.59, 11.0, 13.55], [1.59, 15.55, 15.38], [1.59, 13.6, 15.38], [0.0, 12.96, 16.3], [0.0, 11.0, 16.3], [3.18, 15.55, 18.14], [3.18, 13.6, 18.14], [1.59, 12.96, 19.06], [1.59, 11.0, 19.06], [1.59, 0.03, 20.91], [1.59, 13.63, 20.85], [0.0, 12.99, 21.74], [3.18, 11.04, 21.79], [0.0, 15.55, 23.72], [0.0, 13.59, 23.54], [1.6, 13.02, 24.54], [1.59, 10.89, 24.66], [-0.0, 5.69, 37.64], [1.59, 4.13, 36.23], [3.18, 5.69, 34.58], [1.58, 4.13, 33.03], [3.18, 5.69, 31.44], [1.59, 4.12, 29.88], [3.18, 5.66, 28.31], [1.59, 7.03, 26.74], [-0.0, 2.58, 37.64], [1.59, 1.02, 36.23], [3.18, 2.58, 34.58], [1.58, 1.02, 33.03], [3.18, 2.58, 31.44], [1.58, 1.05, 29.87], [3.18, 2.59, 28.23], [1.59, 4.19, 26.72], [-0.0, 15.01, 37.64], [1.59, 13.46, 36.23], [3.18, 15.01, 34.58], [1.58, 13.46, 33.03], [3.18, 15.02, 31.44], [1.58, 13.45, 29.92], [3.17, 15.08, 28.3], [1.59, 1.1, 26.65], [-0.0, 11.9, 37.64], [1.59, 10.35, 36.23], [3.18, 11.9, 34.58], [1.58, 10.35, 33.03], [3.18, 11.89, 31.42], [1.58, 10.31, 29.83], [3.18, 11.85, 28.25], [1.58, 13.5, 27.01], [-0.0, 8.79, 37.64], [1.59, 7.24, 36.23], [3.18, 8.8, 34.58], [1.58, 7.24, 33.03], [3.18, 8.79, 31.42], [1.59, 7.24, 29.87], [3.18, 8.76, 28.19], [1.59, 10.28, 26.62]], "largest_force_eV_per_A": 0.075}, "run_times": ["structure search with the learned potential PET-MAD and D3 (124 atoms): 260 s on 16 vCPUs (AMD EPYC).", "r²SCAN+rVV10 potentials and edges of a bulk crystal in our DFT code (4 atoms): 6 s on 16 vCPUs (Intel Xeon).", "HSE06 band edges of a bulk crystal in our DFT code (4 atoms): 9 s on 16 vCPUs (Intel Xeon).", "r²SCAN+rVV10 relaxation of a slab in our DFT code, 3 runs (40 to 124 atoms): 184 to 413 s each on 16 vCPUs (AMD EPYC, Intel Xeon).", "r²SCAN+rVV10 single point of a slab in our DFT code, 3 runs (40 to 124 atoms): 58 to 250 s each on 16 vCPUs (AMD EPYC, Intel Xeon)."]}